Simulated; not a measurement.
{"material": "Cmcm NiB(110) on Pnma Sb₂Se₃(100)", "family": "metals on semiconductors and insulators", "design": {"substrate": "Sb2Se3", "film": "NiB", "fit": 1}, "method": "One abrupt interface between two stoichiometric slabs in vacuum, at 0 K, with the film strained to the substrate. Indices are on the axes of each space group's standard setting. Each crystal was relaxed beforehand in r²SCAN+rVV10 in VASP. The learned potential PET-MAD ranked its faces and endings, and with D3 chose the arrangement, and but for magnetic metals and some other magnets set the film's thinning and inner displacements and each slab's far face, which DFT holds as they are. r²SCAN+rVV10 in our DFT code (PAW, 480 eV, dipole correction) relaxed up to 6 Å on each side of the interface, and the same atoms of each slab alone, for up to three pairs of endings. The values are those of the pair with the highest work of separation less the cost of its two cuts, which is the potential's less what the bare slabs gain in DFT. That pair's bare film is then compared, by its shape, with a table, made once beforehand, of the substrates that this library's calculations relaxed for the same cut of its face. Here the most like of them lies clearly above the lowest in a cell that tiles this one, of those with no more paired anions. So the film is also started from that lowest slab, strained to fit, and relaxed and run in the same way as the search's. It ends 0.16 J/m² lower, so the work of separation, the film's bare levels and the dipole are that film's. Band edges are those of the unstrained bulk crystals in HSE06, plus any spin–orbit shift, lined up by the atoms' potentials in each slab's middle, and followed to the interface along any field there. The spin–orbit shifts of Sb₂Se₃ are from r²SCAN in VASP.", "check_against_measurements": {"summary": "The barriers were compared with published measurements on 249 pairs, whatever face was measured and with a pair's two barriers related by its measured gap, and were 0.45 eV off for electrons and 0.53 for holes (root mean square), with the largest misses on wide gaps. Their differences between two substrates under one metal beat predicting none, though for electrons only narrowly without the gaps of over 5 eV, but those between two metals on one substrate didn't: they were 0.44 eV off against 0.38, though 70% of those measured at 0.2 eV or more had the right sign. The works were compared with those of 62 pairs, mostly from liquid drops on ceramics or glass and then raised by 28% (the median by which the solid metals' calculated surface energies exceed their liquids' measured surface tensions), and were 0.76 J/m² too high on average, most of all on nitrides, SiC and diamond, and their differences were worse than predicting none (1.04 against 0.54 J/m²). The dipole is unchecked. Where two metals' barriers were calculated to differ by 0.65 eV or more, the measured difference was typically a third of that, so a ranking of metals is the calculation's, and may not hold in real contacts. The 25 electron barriers that were calculated at 0.6 eV or less, with 1.5 eV or more for holes, were 0.5 eV too low on average. About a fifth of the library was added after this comparison: most of its magnets, ordered alloys and semimetals, every crystal of over 24 atoms, and those with Pr, Nd or a noble gas. Eleven electron barriers with those metals, seven of them Cr's, were then 0.77 eV off, or 0.43 without Cr on BN, which was 2.2 eV too low. Three more were stopped unfinished.", "properties": {"electron barrier": {"bar": "missed, with an error in a change of substrate of 0.63 eV, against a bar of 0.40 and 1.31 for predicting no change", "least_change_taken_as_resolved": "0.65 eV"}, "hole barrier": {"bar": "missed, with an error in a change of substrate of 0.80 eV, against a bar of 0.40 and 1.71 for predicting no change", "least_change_taken_as_resolved": "0.8 eV"}}, "failed": {"a barrier's change between two metals on one substrate": "an error of 0.44 eV, against a bar of 0.40 and 0.38 for predicting no change", "work of separation": "an error in a change of 1.04 J/m², against a bar of 0.45 and 0.54 for predicting no change"}}, "known_limit": "Against measurements of liquid metals on crystals with a gap, this method's works of separation did worse than predicting no change. They are those of ideal, clean faces, and can be many times the measured ones, above all on diamond, SiC and nitrides.", "warnings": ["Nothing tests how far the two crystals would react in time, or whether this interface could be grown. Other faces, endings or oxygen contents can give very different values."], "caution": "Some of these results are doubtful; see the notes after them.", "substrate": {"formula": "Sb2Se3", "space_group": "Pnma", "lattice_lengths_A": [11.993, 3.991, 11.636], "face": "(100)", "cells_in_the_ending": 1, "outer_planes_before_relaxing": "Se, SbSe at 0.9 Å, SbSe at 2.0 Å, SbSe at 3.0 Å", "on_the_relaxed_bare_face": "each element's outermost atom lies at a depth of 0.0 Å for Se and 0.9 Å for Sb", "hse06_gap_eV": 1.34, "r2scan_rvv10_gap_without_spin_orbit_coupling_eV": 1.12, "spin_orbit_coupling_included": true, "bare_ionisation_energy_eV": 5.47, "bare_electron_affinity_eV": 4.13}, "film": {"formula": "NiB", "space_group": "Cmcm", "lattice_lengths_A": [2.908, 7.304, 2.959], "face": "(110)", "cells_in_the_ending": 1, "outer_planes_before_relaxing": "Ni, B at 0.8 Å, B at 1.1 Å, Ni at 1.9 Å", "on_the_relaxed_bare_face": "each element's outermost atom lies at a depth of 0.0 Å for B and 0.1 Å for Ni", "note": "The lattice lengths are the unstrained crystal's, and the bare levels the strained film's.", "bare_work_function_eV": 4.88}, "fit": "4 cells of NiB(110) on 1 of Sb₂Se₃(100), with [1-10] along [010], in 46.4 Å² and 104 atoms; the film is strained by +1.6% and −1.7% in the plane and +0.1% along its normal", "values": {"electron_barrier_eV": 0.32, "hole_barrier_eV": 1.02, "work_of_separation_J_per_m2": 0.93, "shortest_distance_across_A": 2.17, "interface_dipole_eV": 0.42}, "standard_errors": {}, "definitions": {"electron_barrier_eV": "The substrate's conduction edge less the Fermi level.", "hole_barrier_eV": "The Fermi level less the substrate's valence edge.", "work_of_separation_J_per_m2": "The energy to part the interface into two relaxed slabs, with the film still strained.", "shortest_distance_across_A": "The shortest distance between an atom of the substrate and one of the film.", "interface_dipole_eV": "How far joining raises the film's levels against the substrate's, from where a common vacuum level puts them."}, "search": ["the learned potential PET-MAD, with D3's dispersion, relaxed 32 placings, and has a work of separation of 1.12 J/m² for this one, against its own bare slabs", "Sb₂Se₃ ends, before relaxing and in one cell of its face, in Se, SbSe at 0.9 Å, SbSe at 2.0 Å, SbSe at 3.0 Å", "NiB ends, before relaxing and in one cell of its face, in Ni, B at 0.8 Å, B at 1.1 Å, Ni at 1.9 Å"], "other_endings": [], "bonding": "shortest distance across 2.17 Å (B–Se, the film's atom first); contacts within 1.17 times their covalent radii and 0.7 Å of both atoms' shortest: B–Se 2.2 per nm² at 2.17 Å, Ni–Se 6.5 per nm² at 2.29–2.52 Å, Ni–Sb 4.3 per nm² at 2.45–2.97 Å", "structure": {"cell_A": [[3.991, 0.0, 0.0], [0.0, 11.636, 0.0], [0.0, 0.0, 48.0]], "symbols": "Se Sb Se Se Sb Sb Se Se Sb Se Se Sb Se Se Sb Sb Se Se Sb Se Se Sb Se Se Sb Sb Se Se Sb Se Se Sb Se Se Sb Sb Se Se Sb Se Ni B B Ni Ni B B Ni Ni B B Ni Ni B B Ni Ni B B Ni Ni B B Ni Ni B B Ni Ni B B Ni Ni B B Ni Ni B B Ni Ni B B Ni Ni B B Ni Ni B B Ni Ni B B Ni Ni B B Ni Ni B B Ni", "substrate_atoms": 40, "positions_from_the_learned_potential_A": [[0.99, 2.22, 6.93], [2.99, 0.53, 7.8], [2.99, 5.28, 7.74], [1.0, 10.08, 8.92], [0.99, 4.04, 8.99], [2.99, 7.88, 9.91], [2.99, 1.49, 10.18], [0.99, 6.42, 11.01], [0.99, 11.21, 11.25], [2.99, 9.39, 12.08], [1.0, 3.57, 13.03], [2.99, 5.38, 13.81], [2.99, 0.63, 14.02], [1.0, 7.3, 14.91], [1.0, 2.0, 15.19], [2.99, 9.64, 15.91], [2.99, 4.33, 16.19], [1.0, 11.0, 17.08], [1.0, 6.26, 17.29], [2.99, 8.07, 18.07], [1.0, 2.25, 19.03], [2.99, 0.44, 19.81], [2.99, 5.18, 20.02], [1.0, 10.15, 20.91], [1.0, 3.82, 21.19], [2.99, 7.81, 21.91], [2.99, 1.49, 22.19], [1.0, 6.45, 23.08], [1.0, 11.2, 23.29], [2.99, 9.39, 24.07], [0.99, 3.64, 24.97], [3.01, 5.65, 25.81], [2.99, 0.62, 26.1], [0.98, 7.25, 26.96], [1.03, 2.24, 27.11], [2.94, 10.2, 27.91], [3.02, 4.19, 28.14], [0.94, 11.36, 29.34], [1.16, 5.79, 29.41], [2.78, 7.98, 29.96], [2.57, 3.55, 41.07], [0.6, 3.55, 40.63], [3.63, 5.0, 40.35], [1.54, 5.0, 39.43], [3.58, 3.55, 38.63], [1.6, 3.55, 37.9], [0.64, 5.01, 37.53], [2.67, 4.99, 36.77], [0.68, 3.55, 35.98], [2.7, 3.54, 35.21], [1.75, 5.0, 34.82], [3.77, 5.0, 34.1], [1.79, 3.53, 33.31], [3.68, 3.53, 32.38], [2.75, 5.01, 32.11], [0.78, 4.98, 31.66], [2.57, 0.64, 41.07], [0.6, 0.64, 40.63], [3.63, 2.09, 40.35], [1.54, 2.09, 39.43], [3.58, 0.64, 38.63], [1.6, 0.64, 37.9], [0.64, 2.1, 37.53], [2.67, 2.08, 36.77], [0.68, 0.64, 35.98], [2.7, 0.63, 35.21], [1.74, 2.09, 34.84], [3.76, 2.08, 34.11], [1.79, 0.63, 33.3], [3.7, 0.64, 32.42], [2.73, 2.08, 32.09], [0.75, 2.09, 31.62], [2.57, 9.36, 41.07], [0.6, 9.36, 40.63], [3.63, 10.82, 40.35], [1.54, 10.82, 39.43], [3.58, 9.36, 38.63], [1.6, 9.37, 37.9], [0.64, 10.82, 37.53], [2.67, 10.81, 36.77], [0.67, 9.37, 35.99], [2.7, 9.37, 35.21], [1.75, 10.81, 34.83], [3.78, 10.82, 34.09], [1.77, 9.34, 33.28], [3.75, 9.38, 32.5], [2.75, 10.8, 32.14], [0.78, 10.82, 31.58], [2.57, 6.45, 41.07], [0.6, 6.45, 40.63], [3.63, 7.91, 40.35], [1.54, 7.91, 39.43], [3.58, 6.45, 38.63], [1.6, 6.46, 37.9], [0.64, 7.91, 37.53], [2.67, 7.9, 36.77], [0.67, 6.45, 35.99], [2.7, 6.45, 35.21], [1.75, 7.91, 34.85], [3.78, 7.92, 34.11], [1.78, 6.5, 33.29], [3.74, 6.44, 32.51], [2.8, 7.92, 32.13], [0.75, 7.9, 31.41]], "relaxed_positions_A": [[0.99, 2.22, 6.93], [2.99, 0.53, 7.8], [2.99, 5.28, 7.74], [1.0, 10.08, 8.92], [0.99, 4.04, 8.99], [2.99, 7.88, 9.91], [2.99, 1.49, 10.18], [0.99, 6.42, 11.01], [0.99, 11.21, 11.25], [2.99, 9.39, 12.08], [1.0, 3.57, 13.03], [2.99, 5.38, 13.81], [2.99, 0.63, 14.02], [1.0, 7.3, 14.91], [1.0, 2.0, 15.19], [2.99, 9.64, 15.91], [2.99, 4.33, 16.19], [1.0, 11.0, 17.08], [1.0, 6.26, 17.29], [2.99, 8.07, 18.07], [1.0, 2.25, 19.03], [2.99, 0.44, 19.81], [2.99, 5.18, 20.02], [1.0, 10.15, 20.91], [1.0, 3.82, 21.19], [2.99, 7.81, 21.91], [2.99, 1.49, 22.19], [1.0, 6.45, 23.08], [1.0, 11.2, 23.29], [2.99, 9.39, 24.07], [0.94, 3.62, 24.97], [2.96, 5.67, 25.85], [2.96, 0.59, 26.1], [0.95, 7.27, 26.92], [0.97, 2.22, 27.1], [3.01, 10.16, 27.9], [2.94, 4.21, 28.16], [1.0, 11.31, 29.36], [0.97, 5.78, 29.46], [2.81, 7.94, 30.01], [2.64, 3.55, 41.15], [0.66, 3.55, 40.71], [3.69, 5.0, 40.43], [1.61, 5.0, 39.51], [3.64, 3.55, 38.71], [1.66, 3.55, 37.98], [0.7, 5.01, 37.61], [2.73, 5.0, 36.85], [0.73, 3.55, 36.04], [2.78, 3.54, 35.27], [1.8, 5.01, 34.9], [3.83, 5.05, 34.19], [1.88, 3.54, 33.42], [3.13, 3.55, 31.72], [2.74, 5.08, 32.2], [0.72, 4.86, 31.72], [2.64, 0.64, 41.15], [0.66, 0.64, 40.71], [3.69, 2.1, 40.43], [1.61, 2.1, 39.51], [3.64, 0.64, 38.71], [1.66, 0.64, 37.98], [0.7, 2.1, 37.61], [2.73, 2.09, 36.85], [0.72, 0.63, 36.06], [2.74, 0.63, 35.27], [1.79, 2.09, 34.9], [3.81, 2.04, 34.19], [1.78, 0.64, 33.32], [3.76, 0.64, 32.48], [2.74, 2.02, 32.18], [0.71, 2.24, 31.73], [2.64, 9.37, 41.15], [0.66, 9.37, 40.71], [3.69, 10.82, 40.43], [1.61, 10.82, 39.51], [3.64, 9.37, 38.71], [1.66, 9.37, 37.98], [0.7, 10.83, 37.61], [2.73, 10.81, 36.85], [0.71, 9.36, 36.06], [2.73, 9.37, 35.27], [1.78, 10.82, 34.9], [3.82, 10.83, 34.17], [1.8, 9.37, 33.32], [3.77, 9.42, 32.54], [2.78, 10.83, 32.17], [0.79, 10.83, 31.6], [2.64, 6.46, 41.15], [0.66, 6.46, 40.71], [3.69, 7.91, 40.43], [1.61, 7.91, 39.51], [3.64, 6.46, 38.71], [1.66, 6.46, 37.98], [0.7, 7.92, 37.61], [2.73, 7.9, 36.85], [0.71, 6.47, 36.06], [2.73, 6.47, 35.27], [1.78, 7.92, 34.91], [3.82, 7.92, 34.16], [1.77, 6.49, 33.31], [3.78, 6.44, 32.58], [2.82, 7.93, 32.17], [0.76, 7.96, 31.47]], "largest_force_eV_per_A": 0.048}, "notes_on_the_results": {"warnings": ["Alone, the slab of NiB has rearranged, moving an atom of B by 1.2 Å. Its bare levels are that slab's, and the work is measured against it.", "The joined cell is the search's own, and wasn't started again from the lower bare film, so it may not be the lowest. A lower one would have a higher work, and could have another line-up and dipole.", "The comparison with measurements had each search's own bare slabs and joined cell, so it doesn't test a work that is found this way."]}, "run_times": ["structure search with the learned potential PET-MAD and D3 (104 atoms): 177 s on 16 vCPUs (AMD EPYC).", "r²SCAN+rVV10 potentials and edges of a bulk crystal in our DFT code (20 atoms): 27 s on 16 vCPUs (AMD EPYC).", "HSE06 band edges of a bulk crystal in our DFT code (20 atoms): 43 s on 16 vCPUs (AMD EPYC).", "r²SCAN+rVV10 relaxation of a slab in our DFT code, 3 runs (40 to 104 atoms): 58 to 761 s each on 16 vCPUs (Intel Xeon).", "r²SCAN+rVV10 single point of a slab in our DFT code, 3 runs (40 to 104 atoms): 56 to 398 s each on 16 vCPUs (AMD EPYC, Intel Xeon).", "r²SCAN+rVV10 relaxation of the film that starts from the table's slab in our DFT code (64 atoms): 781 s on 16 vCPUs (Intel Xeon).", "r²SCAN+rVV10 single point of the film that starts from the table's slab in our DFT code (64 atoms): 171 s on 16 vCPUs (Intel Xeon).", "HSE06 band edges of Sb₂Se₃, at listed points and over the zone, in our DFT code (20 atoms): 54 s on 16 vCPUs (Intel Xeon)."]}